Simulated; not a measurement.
{"formula": "Rb2LiLuF6", "space_group": "Fm-3m", "property": "electric field gradients and quadrupole couplings", "method": {"name": "r²SCAN", "program": "dft", "known_error": "In our tests on 74 crystals, 83 quadrupole couplings of various elements lay typically 10% from the measured ones, and within 25% four times in five, though small ones can be far off."}, "notes": ["The gradients are for atoms at rest. Vzz is the tensor's principal value of largest size.", "Spin–orbit coupling is left out, which can move the gradients at and beside Lu. In our tests it moved some heavy elements' by next to nothing, and Bi's in Bi₂Se₃ by over half.", "The remaining notes are on the crystal's structure and ground state.", "r²SCAN puts Lu's filled 4f levels above fluorine's 2p band, so a fluoride's gap can be too narrow in r²SCAN. In our tests two Lu fluorides' gaps lay 1.2 to 1.3 eV under those with Y in place of Lu, against 0.2 to 0.3 in HSE06.", "The gap of a halide in r²SCAN is typically 25 to 35% too narrow, by our tests."], "values": {"sites": {"Rb": {"Vzz_1e21_V_per_m2": 0.0}, "Li": {"Vzz_1e21_V_per_m2": 0.0}, "Lu": {"Vzz_1e21_V_per_m2": 0.0}, "F": {"Vzz_1e21_V_per_m2": 2.11, "asymmetry": 0.0, "Vzz_axis": "along ⟨100⟩ (along its bonds to Li and Lu)"}}}, "structure": {"cell": {"a": 8.466}, "sites": [["Rb", "8c", 0.25, 0.25, 0.25], ["Li", "4a", 0, 0, 0], ["Lu", "4b", 0.5, 0.5, 0.5], ["F", "24e", 0.2485, 0, 0]], "relaxed_in": "r²SCAN", "starting_structure": "a guess, made by putting other elements into another crystal's structure, and relaxing or resizing it with learned potentials"}, "ground_state": {"method": "r²SCAN", "program": "dft", "energy_above_hull_meV_per_atom": 13, "magnetic_order": "none"}, "notes_on_the_results": {"notes": ["Among the atoms of F, Vzz lies along 3 different directions.", "By Löwdin's projections, F's p orbital along the axis of Vzz holds 1.89 electrons, and the two across it 1.91 each on average. These counts move charge from anions to cations, so they compare only between sites with like neighbours, and to about 0.03 electron. In our tests an imbalance of under 0.2 electron followed the gradient poorly."]}, "run_times": {"this_property": ["r²SCAN single point with electric field gradients (10 atoms, 7×7×7 k-mesh): 10 s on 4 vCPUs (Intel Xeon).", "r²SCAN single point (10 atoms, 7×7×7 k-mesh): 16 s on 4 vCPUs (Intel Xeon).", "Together these used 1.7 vCPU-minutes."]}}